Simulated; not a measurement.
{"series": "The slip by [1 0 0] on (0 0 1) in fluorite-type CoSi2, by normal strain", "what_changes": "the normal strain", "about": "These values are gathered from the members' own records, and the series may have further members that aren't given here. A pair of members is compared in the methods that have both. The methods disagree on it if two put it in opposite orders, each by more than any stated margin, and it's otherwise too close to tell if one is within that margin. Signs are counted likewise. A percentage is null where the mean size is within the margin. Agreement between methods doesn't show that they're right.", "quantities": [{"quantity": "the highest energy on the straight path, in mJ/m²", "methods_and_checks": [{"for": ["−3% of normal strain", "+3% of normal strain"], "about": "r²SCAN relaxed a member in the DFT code, with plane waves and PAW, and any other functional is a single point on that structure, scaled to its own volume but for HSE06 and TASK. The strain lies along the normal, with the plane's lattice held. Every functional's energy is at r²SCAN's constant normal stress, and counts the work done against that, which is most of the strain's effect, so their agreement on it says little. The energy of slip hasn't been checked against measurements. The effect of strain or of carriers hasn't been checked against measurements."}, {"for": ["none"], "about": "r²SCAN relaxed a member in the DFT code, with plane waves and PAW, and any other functional is a single point on that structure, scaled to its own volume but for HSE06 and TASK. The energy of slip hasn't been checked against measurements."}], "members": [{"member": "−3% of normal strain", "r2SCAN": 2398.0, "PBEsol": 2282.0, "RPBE": 2056.0, "LDA": 2339.0}, {"member": "none", "r2SCAN": 2098.0, "PBEsol": 2000.0, "RPBE": 1750.0, "LDA": 2066.0}, {"member": "+3% of normal strain", "r2SCAN": 1821.0, "PBEsol": 1742.0, "RPBE": 1466.0, "LDA": 1816.0}], "agreement": {"margin": 5.0, "all methods": {"on_each_member's_sign": {"agree": 3, "disagree": 0}, "on_each_pair's_order": {"agree": 3, "disagree": 0}}, "PBEsol against r2SCAN": {"on_each_member's_sign": {"agree": 3, "disagree": 0}, "on_each_pair's_order": {"agree": 3, "disagree": 0}, "mean_difference": -97.7, "mean_absolute_difference_as_percent_of_the_mean_size": 4.6, "mean_absolute_difference_in_changes_between_members_as_percent_of_their_mean_size": 6.4}, "RPBE against r2SCAN": {"on_each_member's_sign": {"agree": 3, "disagree": 0}, "on_each_pair's_order": {"agree": 3, "disagree": 0}, "mean_difference": -348.0, "mean_absolute_difference_as_percent_of_the_mean_size": 16.5, "mean_absolute_difference_in_changes_between_members_as_percent_of_their_mean_size": 2.3}, "LDA against r2SCAN": {"on_each_member's_sign": {"agree": 3, "disagree": 0}, "on_each_pair's_order": {"agree": 3, "disagree": 0}, "mean_difference": -32.0, "mean_absolute_difference_as_percent_of_the_mean_size": 1.5, "mean_absolute_difference_in_changes_between_members_as_percent_of_their_mean_size": 9.4}}}, {"quantity": "the highest energy on the path that relaxes sideways, in mJ/m²", "methods_and_checks": [{"for": ["−3% of normal strain"], "about": "r²SCAN relaxed a member in the DFT code, with plane waves and PAW, and any other functional is a single point on that structure, scaled to its own volume but for HSE06 and TASK. The strain lies along the normal, with the plane's lattice held. Every functional's energy is at r²SCAN's constant normal stress, and counts the work done against that, which is most of the strain's effect, so their agreement on it says little. The energy of slip hasn't been checked against measurements. The effect of strain or of carriers hasn't been checked against measurements."}, {"for": ["none"], "about": "r²SCAN relaxed a member in the DFT code, with plane waves and PAW, and any other functional is a single point on that structure, scaled to its own volume but for HSE06 and TASK. The energy of slip hasn't been checked against measurements."}], "members": [{"member": "−3% of normal strain", "r2SCAN": 2273.0, "PBEsol": 2139.0, "RPBE": 1925.0, "LDA": 2202.0}, {"member": "none", "r2SCAN": 2030.0, "PBEsol": 1921.0, "RPBE": 1680.0, "LDA": 1987.0}], "agreement": {"margin": 5.0, "all methods": {"on_each_member's_sign": {"agree": 2, "disagree": 0}, "on_each_pair's_order": {"agree": 1, "disagree": 0}}, "PBEsol against r2SCAN": {"on_each_member's_sign": {"agree": 2, "disagree": 0}, "on_each_pair's_order": {"agree": 1, "disagree": 0}, "mean_difference": -122.0, "mean_absolute_difference_as_percent_of_the_mean_size": 5.6, "mean_absolute_difference_in_changes_between_members_as_percent_of_their_mean_size": 10.3}, "RPBE against r2SCAN": {"on_each_member's_sign": {"agree": 2, "disagree": 0}, "on_each_pair's_order": {"agree": 1, "disagree": 0}, "mean_difference": -349.0, "mean_absolute_difference_as_percent_of_the_mean_size": 16.2, "mean_absolute_difference_in_changes_between_members_as_percent_of_their_mean_size": 0.8}, "LDA against r2SCAN": {"on_each_member's_sign": {"agree": 2, "disagree": 0}, "on_each_pair's_order": {"agree": 1, "disagree": 0}, "mean_difference": -57.0, "mean_absolute_difference_as_percent_of_the_mean_size": 2.6, "mean_absolute_difference_in_changes_between_members_as_percent_of_their_mean_size": 11.5}}}]}